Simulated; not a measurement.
{"property": "local vibrational modes of a defect", "host": "α-Al₂O₃", "formula": "Al2O3", "defect": "C on a site of Al paired with C on a site of Al", "symbol": "C_Al–C_Al", "charge": "-4", "space_group_of_the_host": "R-3c", "series": ["Local modes of C on a site of Al paired with another defect, in α-Al₂O₃", "Local modes of C_Al–C_Al in α-Al₂O₃, by charge", "Local modes of C_Al–C_Al(-4) across hosts"], "method": "Every value is calculated by DFT, and not measured, in the plane-wave PAW program VASP 6.6.1, and is in the meta-GGA r²SCAN unless it's under another method's name. The cell has 80 sites, on the lattice of r²SCAN in our DFT code, with one mean-value k-point, a cutoff of 500 eV and the PAW files Al, C_GW_new and O_GW_new. Its charge has a uniform background, and its forces no correction for that. Each run began with a rough one in PBEsol, from neutral atoms, whose mismatch in charge can set off a BRMIX warning there. The form and spin that it starts from were the lowest at this charge in HSE06, in a search of many sites, shapes and spins in our DFT code, on an earlier build, in which this charge is stable for some Fermi levels. That leaves out states whose carrier spreads into the host's bands. Such a search misses a lower form in about 4% of cases. r²SCAN relaxed that start, and moved each light atom (C#2 and C#1) by ±0.02 Å along three axes. The other force constants began as the perfect supercell's in r²SCAN, with guessed springs for new bonds. Those that a local mode needs were then calculated, by further moves along it, until at least 95% of it lay along calculated moves. That analysis is by our own code. To compare methods, the screened hybrid HSE06 and the GGAs PBEsol and RPBE were each set to relax the defect in that cell, and to move it there along the highest of those modes, up to three (only the highest of a degenerate set), allowing for a small change in their shape. All keep that one lattice. Each method's own would change its values. There is no dispersion term, spin–orbit coupling, temperature or zero-point expansion of the lattice.", "lab_check": "For modes of heavier atoms, r²SCAN passed a check against 45 measured lines in semiconductors, with none in an oxide. It found no mode for one. Its harmonic values of the rest were 2.0% off on average and 9% at worst, and its changes between defects in one host were 8% off, with the right sign in 269 of the 270 that were over 3%. HSE06 was about 2% off, and PBEsol and RPBE 3 to 4% too low. Over both H and heavier atoms, 45 isotope shifts were 4.6% off. Most of the measured lines were read in abstracts, reviews and tables, and no mode in a gap of the host's bands was among them.", "known_error": "In 95 defects in oxides, nitrides and other crystals with wide gaps, a cell of about twice this size changed local modes by 0.5% on average and 2.6% at most, but for one that relaxed otherwise. A 2×2×2 k-mesh changed those of about 120 defects by 0.2% on average and 3% at most. Harder PAW files at 950 eV changed 115 defects' modes by 0.5% on average and 7% at most. Moving every atom changed three defects' by at most 0.2%. A mode near a band's edge can count as local in one cell and not in another, and one can be missed if it's weakly localised, above all in a gap, or if it lies mostly on a displaced neighbour. Under 1,000 cm⁻¹ HSE06's values, which come from its forces, are now and then rough. ", "definitions": "A local mode here lies outside the perfect crystal's phonon bands (over 1% above their top, or in a gap and 2.5% clear of them), and has at least 30% of its kinetic energy on the light atoms and their neighbours. The defect's other atoms may have modes of their own, which are given apart, and only where they were calculated and lie over 2% above the bands. The point group is that of the atoms within about 3 Å of the defect, to 0.05 Å. Modes that it makes degenerate are given as one, at their mean, since the cell's shape and its k-points can split them, and can lower the point group too. Wavenumbers are harmonic unless they're called anharmonic, and are for each element's commonest isotope. Whether a mode shows in infrared absorption or Raman scattering isn't calculated. A light atom's force constants and own wavenumbers are with every other atom held, along its three principal axes, and aren't lines of a spectrum. Its quartiles are those of the wavenumbers among which its kinetic energy along that axis is shared once all atoms move. Inside the host's bands these are rough, since they rest mostly on the perfect crystal's force constants, and are no sharp lines. A small v is a vacancy.", "structure_in_r²SCAN": {"shape": "One C lies between the sites, with 1 C at 1.30 Å and 2 O at 1.36 to 1.44 Å. One C lies 0.47 Å from a 4-fold site of O, with 1 C at 1.30 Å, 1 O at 1.31 Å and 1 Al at 1.90 Å. A 6-fold site of Al is empty, 1.17 Å from the C and 1.62 Å from the C. A 6-fold site of Al is empty, 1.97 Å from the C and 1.86 Å from the C. The two empty sites are 2.79 Å apart. Those two atoms are 1.30 Å apart. Of the host's other atoms, these have drawn apart: Al–O from 1.97 to 2.83 Å.", "point_group": "C1", "atoms_Å": {"C#1": "0.000 0.000 0.000", "C#2": "0.997 0.159 -0.819", "O#3": "2.143 0.730 -0.529", "O#4": "-0.262 0.520 1.230", "O#5": "-1.049 -0.695 -0.699", "Al#6": "0.773 -0.970 -2.329", "Al#7": "3.241 0.565 -1.829"}, "largest_force_left_eV/Å": 0.007}, "electrons_in_r²SCAN": {"net_spin_μB": 0, "least_gap_within_one_spin_at_the_k_point_eV": 4.55, "energies_of_other_net_spins_above_it_unrelaxed_eV": {"2 μB": 3.94}}, "top_of_the_host's_phonon_bands_in_r²SCAN": "877 cm⁻¹, from the force constants of a perfect cell of 190 sites. Those lack the long-range field of the longest longitudinal optical waves, which may lie higher, or in a gap. Without that field a gap among the optical bands can also close, and a mode in it then isn't listed.", "local_modes": [{"r²SCAN_wavenumber_cm⁻¹": 1847, "degeneracy": 1, "lies": "111% above the host's phonon bands", "motion": "It's shared by C#1 and C#2.", "shares_of_its_kinetic_energy": {"C#2": 0.48, "C#1": 0.47, "O#3": 0.03}, "moves_for_a_longest_of_1": {"C#1": "-0.74 -0.05 0.64", "C#2": "0.89 0.22 -0.41", "O#3": "-0.20 -0.10 -0.05", "O#4": "0.07 -0.04 -0.13"}, "changes_of_bonds_with_those_moves": {"C#1–C#2": 1.94, "C#2–O#3": -1.0, "C#1–O#4": -0.85, "C#1–O#5": -0.28}, "direction_of_C#2's_move": "66° from the c axis", "isotopes_in_r²SCAN": [{"change": "¹³C in place of ¹²C at C#2 and C#1", "wavenumber_cm⁻¹": 1778, "shift_cm⁻¹": -68.9}, {"change": "¹⁸O in place of ¹⁶O at O#3", "wavenumber_cm⁻¹": 1844, "shift_cm⁻¹": -3.2}], "by_method_cm⁻¹": {"r²SCAN": 1847, "HSE06": 1892, "PBEsol": 1821, "RPBE": 1823}, "methods'_range_as_%_of_their_mean": 3.8}, {"r²SCAN_wavenumber_cm⁻¹": 1391, "degeneracy": 1, "lies": "59% above the host's phonon bands", "motion": "It's shared by C#1 and C#2.", "shares_of_its_kinetic_energy": {"C#2": 0.49, "O#3": 0.33, "C#1": 0.15}, "moves_for_a_longest_of_1": {"C#1": "-0.37 0.00 0.42", "C#2": "-0.56 -0.51 -0.65", "O#3": "0.63 0.31 0.12", "O#4": "0.02 -0.02 -0.05", "O#5": "0.11 0.05 -0.04", "Al#6": "0.00 0.05 0.06"}, "changes_of_bonds_with_those_moves": {"C#1–C#2": 0.46, "C#2–O#3": 1.56, "C#2–Al#6": -0.96, "C#1–O#4": -0.51, "C#1–O#5": -0.15}, "direction_of_C#2's_move": "50° from the c axis", "isotopes_in_r²SCAN": [{"change": "¹³C in place of ¹²C at C#2 and C#1", "wavenumber_cm⁻¹": 1356, "shift_cm⁻¹": -34.8}, {"change": "¹⁸O in place of ¹⁶O at O#3", "wavenumber_cm⁻¹": 1366, "shift_cm⁻¹": -25.0}], "by_method_cm⁻¹": {"r²SCAN": 1391, "HSE06": 1418, "PBEsol": 1371, "RPBE": 1372}, "methods'_range_as_%_of_their_mean": 3.4}, {"r²SCAN_wavenumber_cm⁻¹": 1126, "degeneracy": 1, "lies": "28% above the host's phonon bands", "motion": "It mainly stretches O#4–C#1.", "shares_of_its_kinetic_energy": {"C#1": 0.49, "O#4": 0.35, "C#2": 0.07, "O#5": 0.03}, "moves_for_a_longest_of_1": {"C#1": "-0.40 -0.54 -0.74", "C#2": "0.24 -0.03 -0.30", "O#3": "0.13 0.03 -0.05", "O#4": "-0.18 0.26 0.66", "O#5": "0.16 0.11 0.09", "Al#6": "-0.03 0.04 0.07", "Al#7": "-0.04 0.01 0.05"}, "changes_of_bonds_with_those_moves": {"C#1–C#2": 0.28, "C#2–Al#6": -0.3, "C#1–O#4": 1.53, "C#1–O#5": -1.12}, "direction_of_C#1's_move": "42° from the c axis", "isotopes_in_r²SCAN": [{"change": "¹³C in place of ¹²C at C#2 and C#1", "wavenumber_cm⁻¹": 1102, "shift_cm⁻¹": -23.8}, {"change": "¹⁸O in place of ¹⁶O at O#4", "wavenumber_cm⁻¹": 1107, "shift_cm⁻¹": -18.7}], "by_method_cm⁻¹": {"r²SCAN": 1126, "HSE06": 1181, "PBEsol": 1143, "RPBE": 1129}, "methods'_range_as_%_of_their_mean": 4.8}, {"r²SCAN_wavenumber_cm⁻¹": 1067, "degeneracy": 1, "lies": "22% above the host's phonon bands", "motion": "It's shared by C#1 and C#2.", "shares_of_its_kinetic_energy": {"C#2": 0.33, "C#1": 0.25, "O#4": 0.15, "O#5": 0.1, "O#3": 0.09, "Al#6": 0.04}, "moves_for_a_longest_of_1": {"C#1": "0.78 0.37 0.15", "C#2": "0.31 -0.36 -0.88", "O#3": "-0.35 -0.02 0.28", "O#4": "-0.41 0.04 0.42", "O#5": "-0.42 -0.24 -0.07", "Al#6": "0.06 0.14 0.15", "Al#7": "0.04 -0.02 -0.08"}, "changes_of_bonds_with_those_moves": {"C#1–C#2": 0.2, "C#2–O#3": -0.18, "C#2–Al#6": -1.09, "C#1–O#4": 0.35, "C#1–O#5": 1.28}, "direction_of_C#2's_move": "28° from the c axis", "isotopes_in_r²SCAN": [{"change": "¹³C in place of ¹²C at C#2 and C#1", "wavenumber_cm⁻¹": 1043, "shift_cm⁻¹": -24.5}]}, {"r²SCAN_wavenumber_cm⁻¹": 934, "degeneracy": 1, "lies": "6% above the host's phonon bands", "motion": "It's mostly a motion of other atoms, with under a tenth of its kinetic energy on C#2 and C#1.", "shares_of_its_kinetic_energy": {"O#3": 0.38, "Al#7": 0.23, "O#5": 0.19, "C#2": 0.04}, "moves_for_a_longest_of_1": {"C#1": "0.19 0.10 0.11", "C#2": "0.30 0.22 0.12", "O#3": "0.71 -0.02 -0.70", "O#4": "-0.08 0.03 0.11", "O#5": "-0.60 -0.37 -0.08", "Al#7": "-0.39 0.06 0.46"}, "changes_of_bonds_with_those_moves": {"C#2–Al#6": 0.28, "C#1–O#5": 0.89}, "isotopes_in_r²SCAN": [{"change": "¹³C in place of ¹²C at C#2 and C#1", "wavenumber_cm⁻¹": 931, "shift_cm⁻¹": -2.4}]}], "light_atoms_in_r²SCAN": [{"atom": "C#2", "neighbours_Å": {"C#1": 1.3, "O#3": 1.313, "Al#6": 1.899}, "principal_axes": [{"axis": "-0.92 -0.26 0.30", "force_constant_eV/Å²": 90.1, "own_wavenumber_cm⁻¹": 1429, "quartiles_cm⁻¹": [700, 1390, 1850]}, {"axis": "0.15 0.47 0.87", "force_constant_eV/Å²": 53.3, "own_wavenumber_cm⁻¹": 1099, "quartiles_cm⁻¹": [740, 1070, 1390]}, {"axis": "-0.37 0.84 -0.40", "force_constant_eV/Å²": 12.5, "own_wavenumber_cm⁻¹": 533, "quartiles_cm⁻¹": [420, 540, 630]}]}, {"atom": "C#1", "neighbours_Å": {"C#2": 1.3, "O#4": 1.361, "O#5": 1.44}, "principal_axes": [{"axis": "-0.76 -0.04 0.65", "force_constant_eV/Å²": 91.4, "own_wavenumber_cm⁻¹": 1439, "quartiles_cm⁻¹": [710, 1390, 1850]}, {"axis": "-0.54 -0.53 -0.66", "force_constant_eV/Å²": 39.9, "own_wavenumber_cm⁻¹": 951, "quartiles_cm⁻¹": [680, 1070, 1130]}, {"axis": "-0.37 0.85 -0.38", "force_constant_eV/Å²": 12.2, "own_wavenumber_cm⁻¹": 526, "quartiles_cm⁻¹": [430, 560, 590]}]}], "bonds_by_method_Å": {"C#1–C#2": {"r²SCAN": 1.3, "HSE06": 1.298, "PBEsol": 1.308, "RPBE": 1.306}}, "host_crystal": {"primitive_cell_Å": ["-4.7596 0.0000 0.0000", "2.3798 -4.1219 0.0000", "-2.3798 1.3740 4.3321"], "supercell_matrices": {"80 sites": [[-2, -2, 0], [-2, 0, 0], [0, 0, -2]]}}, "run_times": ["r²SCAN relaxation, force constants and local modes, in VASP, in the small cell (80 atoms): 2,525 s on 16 vCPUs (AMD EPYC).", "HSE06 relaxation and displacements, in VASP, in the small cell (80 atoms): 1,927 s on 16 vCPUs (Intel Xeon).", "PBEsol relaxation and displacements, in VASP, in the small cell (80 atoms): 346 s on 16 vCPUs (AMD EPYC).", "RPBE relaxation and displacements, in VASP, in the small cell (80 atoms): 442 s on 16 vCPUs (AMD EPYC).", "r²SCAN single point at another spin, in VASP, in the small cell (80 atoms): 72 s on 16 vCPUs (AMD EPYC)."]}